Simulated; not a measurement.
{"material": "Cmc2₁ SrBi₂Ta₂O₉(100) on P-43m Cu₃NbS₄(100)", "family": "junctions of semiconductors and insulators", "design": {"substrate": "Cu3NbS4", "film": "SrBi2Ta2O9", "fit": 1}, "method": "One abrupt interface between two stoichiometric slabs in vacuum, at 0 K, with the film strained to the substrate. Indices are on the axes of each space group's standard setting. Each crystal was relaxed beforehand in r²SCAN+rVV10 in VASP. The learned potential PET-MAD ranked its faces and endings, and with D3 chose the arrangement, and but for magnetic metals and some other magnets set the film's thinning and inner displacements and each slab's far face, which DFT holds as they are. r²SCAN+rVV10 in our DFT code (PAW, 480 eV, dipole correction) relaxed up to 6 Å on each side of the interface, and the same atoms of each slab alone, for up to three pairs of endings. The values are those of the pair with the highest work of separation less the cost of its two cuts, which is the potential's less what the bare slabs gain in DFT. That pair's bare substrate is then looked up in a table, made once beforehand, of the slabs that this library's calculations relaxed for the same cut of that face. The lowest in the same cell and on the same k-mesh is taken, unless one on another mesh, or in a smaller cell that tiles this one, is clearly lower. Any with more paired anions is passed over. The table's slab is run as it stands, in this cell and on this k-mesh, and here it's 0.27 J/m² lower than the search's own. So the work of separation, the substrate's bare levels and the dipole are that slab's. The bare film is the search's own, and may not be its lowest. The film is then joined to that slab again, as it is wherever under 0.5 J/m² of work is left. On that build the new cell ends 0.18 J/m² above the first, so the first is reported, with none of its values from that build. The field that carries the joined cell's band edges to the interface is still fitted with the search's own slab. Band edges are those of the unstrained bulk crystals in HSE06, plus any spin–orbit shift, lined up by the atoms' potentials in each slab's middle, and followed to the interface along any field there. The spin–orbit shifts of SrBi₂Ta₂O₉ are HSE06's own, on that build. They're how far the whole zone's edges move, against the mean potential, when the coupling is turned on. The spin–orbit shifts of Cu₃NbS₄ are from r²SCAN in VASP.", "check_against_measurements": {"summary": "The valence offsets were compared with published measurements on 103 pairs, whatever face was measured, and the conduction offsets on 40, many of them derived from measured gaps. They were 0.91 and 0.93 eV off (root mean square). Half of the valence offsets were within 0.38 eV, but 19 missed by over 1 eV, and the worst by 3.9 eV. Sorted afterwards, those with a face that is said to be made neutral by a partly filled plane, or with a warning of a field, did no better than predicting no change, and those with a gap of over 6 eV were about 1.2 eV off. The work and the dipole are unchecked. About a fifth of the library was added after this comparison: most of its magnets, ordered alloys and semimetals, every crystal of over 24 atoms, and those with Pr, Nd or a noble gas.", "properties": {"valence offset": {"bar": "missed, with a mean error in a change of 0.92 eV, against a bar of 0.35 and 1.76 for predicting no change", "least_change_taken_as_resolved": "0.95 eV"}, "conduction offset": {"bar": "missed, with a mean error in a change of 0.70 eV, against a bar of 0.35 and 1.42 for predicting no change", "least_change_taken_as_resolved": "0.95 eV"}}}, "known_limit": "Our DFT code often warns that a k-mesh, which is shifted off Γ, lacks the crystal's symmetry. For 107 bulk crystals with that warning, the HSE06 gaps were within 0.1 eV of VASP's. Its effect on the slabs is untested.", "warnings": ["Only those faces of SrBi₂Ta₂O₉ that have small cells were tried, so it may have one of lower energy.", "Nothing tests how far the two crystals would react in time, or whether this interface could be grown. Other faces, endings or oxygen contents can give very different values."], "caution": "Some of these results are doubtful; see the notes after them.", "substrate": {"formula": "Cu3NbS4", "space_group": "P-43m", "lattice_lengths_A": [5.448, 5.448, 5.448], "face": "(100)", "cells_in_the_ending": 2, "outer_planes_before_relaxing": "Cu, S₄ at 1.4 Å, Cu₄Nb₂ at 2.7 Å", "on_the_relaxed_bare_face": "each element's outermost atom lies at a depth of 0.0 Å for S, 1.2 Å for Nb and 1.3 Å for Cu", "hse06_gap_eV": 2.58, "r2scan_rvv10_gap_without_spin_orbit_coupling_eV": 1.81, "spin_orbit_coupling_included": true, "bare_ionisation_energy_eV": 6.72, "bare_electron_affinity_eV": 4.14}, "film": {"formula": "SrBi2Ta2O9", "space_group": "Cmc2_1", "lattice_lengths_A": [24.755, 5.533, 5.518], "face": "(100)", "cells_in_the_ending": 1, "outer_planes_before_relaxing": "O₂, Bi₂ at 1.3 Å, O₂ at 2.3 Å (the cut goes through a plane of O₄, and leaves it partly filled, with O₂)", "on_the_relaxed_bare_face": "each element's outermost atom lies at a depth of 0.0 Å for O, 0.9 Å for Bi, 4.2 Å for Ta and 6.4 Å for Sr", "note": "The lattice lengths are the unstrained crystal's, and the bare levels the strained film's.", "hse06_gap_eV": 3.74, "r2scan_rvv10_gap_without_spin_orbit_coupling_eV": 2.9, "spin_orbit_coupling_included": true, "bare_ionisation_energy_eV": null, "bare_electron_affinity_eV": null}, "fit": "2 cells of SrBi₂Ta₂O₉(100) on 2 of Cu₃NbS₄(100), with [01-1] along [011], in 59.4 Å² and 176 atoms; the film is strained by −1.3% and −1.5% in the plane and +1.4% along its normal", "values": {"valence_offset_eV": -1.42, "conduction_offset_eV": -0.26, "work_of_separation_J_per_m2": null, "shortest_distance_across_A": 2.02, "interface_dipole_eV": null, "alignment": "staggered (type II), with the lower conduction edge in SrBi₂Ta₂O₉ and the higher valence edge in Cu₃NbS₄"}, "standard_errors": {}, "definitions": {"valence_offset_eV": "The film's valence edge less the substrate's.", "conduction_offset_eV": "The film's conduction edge less the substrate's.", "work_of_separation_J_per_m2": "The energy to part the interface into two relaxed slabs, with the film still strained.", "shortest_distance_across_A": "The shortest distance between an atom of the substrate and one of the film.", "interface_dipole_eV": "How far joining raises the film's levels against the substrate's, from where a common vacuum level puts them."}, "search": ["Cu₃NbS₄(100) is made neutral by a partly filled outer plane, and ends, before relaxing and in 2 cells of its face, in Cu, S₄ at 1.4 Å, Cu₄Nb₂ at 2.7 Å", "SrBi₂Ta₂O₉ ends, before relaxing and in one cell of its face, in O₂, Bi₂ at 1.3 Å, O₂ at 2.3 Å (the cut goes through a plane of O₄, and leaves it partly filled, with O₂)"], "other_endings": [], "bonding": "shortest distance across 2.02 Å (O–Cu, the film's atom first); contacts within 1.17 times their covalent radii and 0.7 Å of both atoms' shortest: O–Cu 3.4 per nm² at 2.02–2.10 Å, Bi–S 1.7 per nm² at 2.81 Å", "structure": {"cell_A": [[5.448, 5.448, 0.0], [-5.448, 5.448, 0.0], [0.0, 0.0, 61.44]], "symbols": "Cu S S S S Cu Cu Nb Cu Cu Nb S S S S Cu Cu S S S S Cu Cu Nb Cu Cu Nb S S S S Cu Cu S S S S Cu Cu Nb Cu Cu Nb S S S S Cu Cu S S S S Cu Cu Nb Cu Cu Nb S S S S Cu O O Bi Bi O O Ta Ta O O O O Sr Sr O O O O O O Ta Ta O O Bi Bi O O O O Bi Bi O O Ta Ta O O O O Sr Sr O O O O Ta Ta O O O O Bi Bi O O O O Bi Bi O O Ta Ta O O O O Sr Sr O O O O O O Ta Ta O O Bi Bi O O O O Bi Bi O O Ta Ta O O O O Sr Sr O O O O Ta Ta O O O O Bi Bi O O", "substrate_atoms": 64, "positions_from_the_learned_potential_A": [[2.72, 2.73, 6.8], [-1.37, 9.52, 7.96], [1.38, 1.38, 7.96], [-1.33, 4.11, 7.97], [1.34, 6.79, 7.96], [0.01, 8.11, 9.3], [2.66, 5.45, 9.3], [-2.72, 8.17, 9.33], [0.0, 2.78, 9.3], [-2.66, 5.45, 9.29], [-2.72, 2.73, 9.15], [1.39, 4.05, 10.65], [-1.39, 6.84, 10.65], [1.41, 9.49, 10.55], [4.04, 6.85, 10.55], [2.72, 2.72, 12.02], [-2.72, 2.72, 11.94], [-1.39, 9.51, 13.37], [1.39, 1.39, 13.37], [-1.39, 4.06, 13.37], [1.39, 6.84, 13.37], [0.0, 8.17, 14.7], [2.72, 5.45, 14.7], [2.72, 2.72, 14.7], [0.0, 2.72, 14.7], [-2.72, 5.45, 14.7], [2.72, 8.17, 14.7], [1.39, 4.06, 16.04], [-1.39, 6.84, 16.04], [-4.06, 4.06, 16.04], [-1.39, 1.39, 16.04], [2.72, 2.72, 17.43], [2.72, 8.17, 17.43], [-1.39, 9.51, 18.82], [1.39, 1.39, 18.82], [-1.39, 4.06, 18.82], [1.39, 6.84, 18.82], [0.0, 8.17, 20.15], [2.72, 5.45, 20.15], [2.72, 2.72, 20.15], [0.0, 2.72, 20.15], [-2.72, 5.45, 20.15], [2.72, 8.17, 20.15], [1.39, 4.06, 21.49], [-1.39, 6.84, 21.49], [-4.06, 4.06, 21.49], [-1.39, 1.39, 21.49], [-2.7, 8.19, 22.9], [2.69, 8.15, 22.84], [-1.39, 9.46, 24.34], [-4.01, 6.87, 24.28], [-1.43, 4.08, 24.16], [1.38, 6.81, 24.22], [0.0, 8.09, 25.61], [2.74, 5.46, 25.55], [2.72, 2.72, 25.71], [0.0, 2.79, 25.42], [-2.7, 5.45, 25.57], [-2.72, 2.73, 25.53], [1.23, 4.19, 26.79], [-1.37, 6.77, 26.92], [1.4, 9.48, 26.88], [-1.28, 1.42, 26.79], [-2.33, 2.97, 28.08], [0.23, 1.45, 54.64], [0.97, 4.17, 54.63], [-0.37, 8.54, 53.55], [1.56, 5.81, 53.55], [5.3, 5.45, 52.22], [1.33, 8.17, 52.22], [4.71, 5.46, 50.43], [1.92, 8.19, 50.42], [3.45, 3.94, 50.5], [3.18, 6.67, 50.49], [0.5, 1.43, 49.94], [0.68, 4.15, 49.95], [1.95, 5.53, 48.31], [-0.77, 2.81, 48.31], [2.18, 8.16, 48.32], [4.46, 5.4, 48.32], [0.72, 4.2, 46.57], [0.48, 1.46, 46.58], [3.14, 6.62, 46.2], [3.5, 3.89, 46.17], [1.94, 8.19, 46.17], [4.68, 5.47, 46.18], [1.62, 8.12, 44.32], [5.0, 5.44, 44.32], [1.76, 5.78, 43.32], [-0.68, 8.5, 43.29], [3.24, 7.02, 42.06], [3.33, 4.29, 42.06], [0.61, 4.29, 42.02], [0.52, 1.58, 42.02], [2.04, 3.06, 40.78], [4.49, 5.78, 40.76], [2.28, 5.43, 39.76], [-1.11, 2.68, 39.76], [1.96, 5.47, 37.9], [-0.78, 2.75, 37.9], [0.78, 3.88, 37.9], [0.41, 1.17, 37.89], [3.19, 6.91, 37.5], [3.45, 4.2, 37.52], [4.67, 5.53, 35.77], [1.95, 8.25, 35.76], [-0.55, 2.71, 35.77], [1.73, 5.4, 35.77], [3.43, 4.18, 34.05], [3.21, 6.89, 34.07], [-0.78, 2.74, 33.67], [1.97, 5.45, 33.65], [0.42, 1.19, 33.67], [0.74, 3.91, 33.64], [-1.24, 2.72, 31.82], [2.35, 5.44, 31.79], [4.06, 5.62, 30.51], [1.18, 3.93, 29.53], [3.23, 4.06, 29.39], [2.82, 7.03, 29.58], [0.23, 6.9, 54.64], [0.97, 9.62, 54.63], [-0.37, 3.09, 53.55], [-3.89, 5.81, 53.55], [-0.15, 5.45, 52.22], [1.33, 2.72, 52.22], [-0.74, 5.46, 50.43], [1.92, 2.74, 50.42], [-2.0, 3.94, 50.5], [-2.26, 6.67, 50.49], [0.5, 6.88, 49.94], [0.68, 9.6, 49.95], [-3.5, 5.53, 48.31], [-0.77, 8.25, 48.31], [2.18, 2.71, 48.32], [-0.99, 5.4, 48.32], [0.72, 9.64, 46.57], [0.48, 6.91, 46.58], [-2.31, 6.62, 46.2], [-1.94, 3.89, 46.17], [1.94, 2.74, 46.17], [-0.77, 5.47, 46.18], [1.62, 2.68, 44.32], [-0.45, 5.44, 44.32], [-3.69, 5.78, 43.32], [-0.68, 3.05, 43.29], [-2.21, 7.02, 42.06], [-2.11, 4.29, 42.06], [0.61, 9.74, 42.02], [0.52, 7.02, 42.02], [2.04, 8.51, 40.78], [-0.96, 5.78, 40.76], [-3.17, 5.43, 39.76], [-1.11, 8.13, 39.76], [-3.49, 5.47, 37.9], [-0.78, 8.19, 37.9], [0.78, 9.33, 37.9], [0.41, 6.62, 37.89], [-2.25, 6.91, 37.5], [-2.0, 4.2, 37.52], [-0.78, 5.53, 35.77], [1.95, 2.81, 35.76], [-0.55, 8.16, 35.77], [-3.71, 5.4, 35.77], [-2.04, 4.17, 34.07], [-2.24, 6.9, 34.1], [-0.8, 8.18, 33.57], [-3.49, 5.49, 33.68], [0.46, 6.64, 33.68], [0.76, 9.37, 33.57], [-1.16, 8.08, 31.77], [-3.07, 5.54, 31.82], [-2.13, 6.59, 30.15], [-3.14, 3.16, 30.97], [-2.26, 4.36, 29.51], [1.38, 1.89, 29.73]], "relaxed_positions_A": [[2.72, 2.73, 6.8], [-1.37, 9.52, 7.96], [1.38, 1.38, 7.96], [-1.33, 4.11, 7.97], [1.34, 6.79, 7.96], [0.01, 8.11, 9.3], [2.66, 5.45, 9.3], [-2.72, 8.17, 9.33], [0.0, 2.78, 9.3], [-2.66, 5.45, 9.29], [-2.72, 2.73, 9.15], [1.39, 4.05, 10.65], [-1.39, 6.84, 10.65], [1.41, 9.49, 10.55], [4.04, 6.85, 10.55], [2.72, 2.72, 12.02], [-2.72, 2.72, 11.94], [-1.39, 9.51, 13.37], [1.39, 1.39, 13.37], [-1.39, 4.06, 13.37], [1.39, 6.84, 13.37], [0.0, 8.17, 14.7], [2.72, 5.45, 14.7], [2.72, 2.72, 14.7], [0.0, 2.72, 14.7], [-2.72, 5.45, 14.7], [2.72, 8.17, 14.7], [1.39, 4.06, 16.04], [-1.39, 6.84, 16.04], [-4.06, 4.06, 16.04], [-1.39, 1.39, 16.04], [2.72, 2.72, 17.43], [2.72, 8.17, 17.43], [-1.39, 9.51, 18.82], [1.39, 1.39, 18.82], [-1.39, 4.06, 18.82], [1.39, 6.84, 18.82], [0.0, 8.17, 20.15], [2.72, 5.45, 20.15], [2.72, 2.72, 20.15], [0.0, 2.72, 20.15], [-2.72, 5.45, 20.15], [2.72, 8.17, 20.15], [1.39, 4.06, 21.49], [-1.39, 6.84, 21.49], [-4.06, 4.06, 21.49], [-1.39, 1.39, 21.49], [-2.69, 8.19, 22.91], [2.69, 8.14, 22.84], [-1.39, 9.48, 24.33], [-4.02, 6.87, 24.26], [-1.44, 4.09, 24.15], [1.38, 6.81, 24.23], [-0.0, 8.11, 25.6], [2.74, 5.46, 25.58], [2.71, 2.73, 25.69], [0.0, 2.79, 25.42], [-2.71, 5.46, 25.55], [-2.73, 2.74, 25.53], [1.23, 4.17, 26.8], [-1.38, 6.78, 26.9], [1.4, 9.49, 26.89], [-1.28, 1.44, 26.79], [-2.33, 2.97, 28.1], [0.22, 1.44, 54.69], [0.97, 4.17, 54.68], [-0.37, 8.53, 53.61], [1.56, 5.81, 53.6], [5.3, 5.44, 52.27], [1.32, 8.16, 52.27], [4.71, 5.46, 50.48], [1.92, 8.18, 50.48], [3.45, 3.93, 50.56], [3.18, 6.66, 50.54], [0.5, 1.42, 49.99], [0.68, 4.15, 50.0], [1.95, 5.53, 48.37], [-0.78, 2.8, 48.37], [2.18, 8.15, 48.37], [4.46, 5.4, 48.37], [0.72, 4.19, 46.62], [0.47, 1.45, 46.63], [3.14, 6.62, 46.26], [3.5, 3.88, 46.23], [1.94, 8.19, 46.23], [4.68, 5.46, 46.23], [1.62, 8.12, 44.38], [5.0, 5.43, 44.37], [1.76, 5.78, 43.37], [-0.68, 8.49, 43.35], [3.24, 7.01, 42.11], [3.33, 4.28, 42.11], [0.61, 4.28, 42.07], [0.52, 1.57, 42.07], [2.04, 3.05, 40.84], [4.48, 5.77, 40.81], [2.27, 5.42, 39.81], [-1.11, 2.67, 39.81], [1.96, 5.46, 37.95], [-0.79, 2.74, 37.96], [0.78, 3.87, 37.96], [0.41, 1.16, 37.94], [3.19, 6.9, 37.55], [3.45, 4.19, 37.57], [4.67, 5.53, 35.82], [1.95, 8.25, 35.82], [-0.55, 2.7, 35.82], [1.73, 5.4, 35.82], [3.45, 4.19, 34.09], [3.19, 6.9, 34.12], [-0.78, 2.73, 33.73], [1.96, 5.45, 33.71], [0.41, 1.17, 33.72], [0.76, 3.89, 33.7], [-1.23, 2.71, 31.87], [2.33, 5.42, 31.84], [4.05, 5.59, 30.59], [1.18, 3.89, 29.59], [3.23, 4.05, 29.44], [2.84, 7.01, 29.64], [0.22, 6.89, 54.69], [0.97, 9.61, 54.68], [-0.37, 3.08, 53.61], [-3.89, 5.81, 53.6], [-0.15, 5.44, 52.27], [1.32, 2.71, 52.27], [-0.74, 5.46, 50.48], [1.92, 2.73, 50.48], [-2.0, 3.93, 50.56], [-2.27, 6.66, 50.54], [0.5, 6.87, 49.99], [0.68, 9.59, 50.0], [-3.5, 5.53, 48.37], [-0.78, 8.25, 48.37], [2.18, 2.7, 48.37], [-0.99, 5.4, 48.37], [0.72, 9.64, 46.62], [0.47, 6.9, 46.63], [-2.31, 6.62, 46.26], [-1.95, 3.88, 46.23], [1.94, 2.74, 46.23], [-0.77, 5.46, 46.23], [1.62, 2.67, 44.38], [-0.45, 5.43, 44.37], [-3.69, 5.78, 43.37], [-0.68, 3.05, 43.35], [-2.21, 7.01, 42.11], [-2.11, 4.28, 42.11], [0.61, 9.73, 42.07], [0.52, 7.02, 42.07], [2.04, 8.5, 40.84], [-0.96, 5.77, 40.81], [-3.17, 5.42, 39.81], [-1.11, 8.12, 39.81], [-3.49, 5.46, 37.95], [-0.79, 8.19, 37.96], [0.78, 9.32, 37.96], [0.41, 6.61, 37.94], [-2.25, 6.9, 37.55], [-2.0, 4.19, 37.57], [-0.78, 5.53, 35.82], [1.95, 2.8, 35.82], [-0.55, 8.15, 35.82], [-3.72, 5.4, 35.82], [-2.03, 4.17, 34.11], [-2.25, 6.91, 34.15], [-0.79, 8.17, 33.63], [-3.48, 5.48, 33.73], [0.44, 6.62, 33.72], [0.78, 9.35, 33.62], [-1.17, 8.06, 31.83], [-3.04, 5.54, 31.87], [-2.09, 6.58, 30.23], [-3.12, 3.16, 30.99], [-2.18, 4.35, 29.56], [1.41, 1.86, 29.81]], "largest_force_eV_per_A": 0.02}, "notes_on_the_results": {"warnings": ["Cu₃NbS₄'s bare levels, and so the dipole, are those of its partly filled plane, and may be far from a real surface's. So may the line-up, where the crystals hardly bond.", "In the slab of SrBi₂Ta₂O₉, the elements' potentials have shifted from the bulk's by amounts that differ by 0.32 eV, and their mean places its edges.", "SrBi₂Ta₂O₉'s bare levels, and so the dipole, are those of its partly filled plane, and may be far from a real surface's. So may the line-up, where the crystals hardly bond.", "The joined cell has rearranged, moving an atom of O in SrBi₂Ta₂O₉ by 1.9 Å, and another search could end elsewhere.", "Alone, the slab of Cu₃NbS₄ has rearranged, moving an atom of Cu by 3.9 Å. Its bare levels are that slab's, and the work is measured against it.", "Alone, the slab of SrBi₂Ta₂O₉ has rearranged, moving an atom of O by 2.4 Å. Its bare levels are that slab's, and the work is measured against it.", "The comparison with measurements had each search's own bare slabs and joined cell, so it doesn't test a work that is found this way.", "The comparison with measurements had no search of the whole zone, and took every spin–orbit shift from r²SCAN, so it doesn't test how the edges of SrBi₂Ta₂O₉ are found here."], "why_null": "Values of bare_ionisation_energy_eV, bare_electron_affinity_eV, work_of_separation_J_per_m2 and interface_dipole_eV that aren't known to be sound are left out."}, "run_times": ["structure search with the learned potential PET-MAD and D3 (176 atoms): 582 s on 16 vCPUs (AMD EPYC).", "r²SCAN+rVV10 potentials and edges of a bulk crystal in our DFT code, 2 runs (8 to 28 atoms): 8 to 16 s each on 16 vCPUs (AMD EPYC, Intel Xeon).", "HSE06 band edges of a bulk crystal in our DFT code (8 atoms): 28 s on 16 vCPUs (AMD EPYC).", "HSE06 band edges of a bulk crystal in our DFT code (28 atoms): 33 s on 60 vCPUs (AMD EPYC).", "r²SCAN+rVV10 relaxation of a slab in our DFT code, 3 runs (64 to 176 atoms): 43 to 839 s each on 16 vCPUs (AMD EPYC, Intel Xeon).", "r²SCAN+rVV10 single point of a slab in our DFT code (176 atoms): 415 s on 60 vCPUs (Intel Xeon).", "r²SCAN+rVV10 single point of a slab in our DFT code, 2 runs (64 to 112 atoms): 63 to 172 s each on 16 vCPUs (AMD EPYC, Intel Xeon).", "r²SCAN+rVV10 single point of the table's slab in our DFT code (64 atoms): 85 s on 16 vCPUs (Intel Xeon).", "r²SCAN+rVV10 single point of a slab in our DFT code, 2 runs (176 atoms): 222 to 664 s each on 32 vCPUs (AMD EPYC, Intel Xeon).", "r²SCAN+rVV10 single point of a slab in our DFT code (64 atoms): 129 s on 8 vCPUs (Intel Xeon).", "r²SCAN+rVV10 single point of a slab in our DFT code (112 atoms): 280 s on 16 vCPUs (Intel Xeon).", "potentials and band edges of a bulk crystal in our DFT code, in r²SCAN+rVV10, 2 runs (8 to 28 atoms): 14 to 16 s each on 16 vCPUs (AMD EPYC, Intel Xeon).", "search of a film's placings with the learned potential PET-MAD and D3 (176 atoms): 119 s on 16 vCPUs (AMD EPYC).", "r²SCAN+rVV10 relaxation of a slab in our DFT code (176 atoms): 457 s on 16 vCPUs (Intel Xeon).", "HSE06 band edges of Cu₃NbS₄, at listed points and over the zone, in our DFT code (8 atoms): 17 s on 16 vCPUs (AMD EPYC).", "HSE06 band edges of SrBi₂Ta₂O₉, at listed points and over the zone, in our DFT code (28 atoms): 77 s on 16 vCPUs (AMD EPYC).", "HSE06 band edges of SrBi₂Ta₂O₉ over the zone, without and with spin–orbit coupling, each started from r²SCAN, in our DFT code (28 atoms): 733 s on 16 vCPUs (Intel Xeon)."]}